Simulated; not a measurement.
{"formula": "Sc6NbTe2", "space_group": "P-62m", "property": "magnetic ground state among collinear orders", "method": {"name": "r²SCAN", "program": "dft", "known_error": "On metals with no moment on V to Ni or in an f shell in our tests, it told rightly whether a magnet has a net moment or is an antiferromagnet in 4 of 7, gave moments to 7 of 18 that have no magnetic order, and made weak magnets' moments several times too large. Its competing phases and elements may have used any of our builds. Put on one zero, their energies agreed within 0.13 meV per atom in nine of ten, but about one magnetic run in fifty ended in another state."}, "notes": ["The values leave out spin–orbit coupling."], "structure": {"cell": {"a": 7.688, "c": 4.106}, "sites": [["Sc", "3f", 0.395, 0, 0], ["Sc", "3g", 0.7622, 0, 0.5], ["Nb", "1a", 0, 0, 0], ["Te", "2d", "1/3", "2/3", 0.5]], "relaxed_in": "r²SCAN", "starting_structure": "a guess, made by putting other elements into another crystal's structure, and relaxing or resizing it with learned potentials"}, "values": {"magnetic_order": "none", "kind_of_order_is_decided_in_this_method": true, "net_moment_μB_per_formula_unit": 0.0}, "ground_state": {"method": "r²SCAN", "program": "dft", "energy_above_hull_meV_per_atom": 16}, "notes_on_the_results": {"notes": ["No lower state came from starting with parallel or opposed spins."]}}